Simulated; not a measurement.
{"property": "local vibrational modes of a defect", "host": "zinc-blende AlAs", "formula": "AlAs", "defect": "C on a site of As paired with a vacancy of As", "symbol": "C_As–v_As", "charge": "0", "space_group_of_the_host": "F-43m", "series": ["Local modes of C on a site of As paired with another defect, in zinc-blende AlAs", "Local modes of C_As–v_As in zinc-blende AlAs, by charge", "Local modes of C_As–v_As(0) across hosts"], "method": "Every value is calculated by DFT, and not measured, in the plane-wave PAW program VASP 6.6.1, and is in the meta-GGA r²SCAN unless it's under another method's name. The cell has 64 sites, on the lattice of r²SCAN in our DFT code, with a shifted 2×2×2 k-mesh, a cutoff of 500 eV and the PAW files Al, As_GW and C_GW_new. Each run began with a rough one in PBEsol. The form and spin that it starts from were the lowest at this charge in HSE06, in a search of many sites, shapes and spins in our DFT code, on an earlier build, in which this charge is stable for some Fermi levels. That leaves out states whose carrier spreads into the host's bands. Such a search misses a lower form in about 4% of cases. r²SCAN relaxed that start, and moved the light atom (C#1) by ±0.02 Å along three axes. The other force constants began as the perfect supercell's in r²SCAN, with guessed springs for new bonds. Those that a local mode needs were then calculated, by further moves along it, until at least 95% of it lay along calculated moves. That analysis is by our own code. To compare methods, r²SCAN, the screened hybrid HSE06 and the GGAs PBEsol and RPBE were each set to relax the defect in a cell of 64 sites with one k-point, and to move it there along the highest of those modes, up to three (only the highest of a degenerate set), allowing for a small change in their shape. All keep that one lattice. Each method's own would change its values. There is no dispersion term, spin–orbit coupling, temperature or zero-point expansion of the lattice.", "lab_check": "For modes of heavier atoms, r²SCAN passed a check against 45 measured lines in semiconductors, with none in an oxide. It found no mode for one. Its harmonic values of the rest were 2.0% off on average and 9% at worst, and its changes between defects in one host were 8% off, with the right sign in 269 of the 270 that were over 3%. HSE06 was about 2% off, and PBEsol and RPBE 3 to 4% too low. Over both H and heavier atoms, 45 isotope shifts were 4.6% off. Most of the measured lines were read in abstracts, reviews and tables, and no mode in a gap of the host's bands was among them.", "known_error": "No larger cell was tried in this host. In silicon, a cell of this size with this k-mesh mostly gave wavenumbers up to 3% lower than one of 216 sites, and another structure for H beside Pt or Ag. Harder PAW files at 950 eV changed 115 defects' modes by 0.5% on average and 7% at most. Moving every atom changed three defects' by at most 0.2%. A mode near a band's edge can count as local in one cell and not in another, and one can be missed if it's weakly localised, above all in a gap, or if it lies mostly on a displaced neighbour. Under 1,000 cm⁻¹ HSE06's values, which come from its forces, are now and then rough. ", "definitions": "A local mode here lies outside the perfect crystal's phonon bands (over 1% above their top, or in a gap and 2.5% clear of them), and has at least 30% of its kinetic energy on the light atoms and their neighbours. The defect's other atoms may have modes of their own, which are given apart, and only where they were calculated and lie over 2% above the bands. The point group is that of the atoms within about 3 Å of the defect, to 0.05 Å. Modes that it makes degenerate are given as one, at their mean, since the cell's shape and its k-points can split them, and can lower the point group too. Wavenumbers are harmonic unless they're called anharmonic, and are for each element's commonest isotope. Whether a mode shows in infrared absorption or Raman scattering isn't calculated. A light atom's force constants and own wavenumbers are with every other atom held, along its three principal axes, and aren't lines of a spectrum. Its quartiles are those of the wavenumbers among which its kinetic energy along that axis is shared once all atoms move. Inside the host's bands these are rough, since they rest mostly on the perfect crystal's force constants, and are no sharp lines. A small v is a vacancy.", "structure_in_r²SCAN": {"shape": "One C lies on a 4-fold site of As, with 4 Al at 1.96 to 2.05 Å. A 4-fold site of As is empty, 4.11 Å from the C.", "point_group": "Cs", "atoms_Å": {"C#1": "0.000 0.000 0.000", "Al#2": "-0.983 0.982 1.385", "Al#3": "1.130 1.227 -1.169", "Al#4": "-1.227 -1.129 -1.170", "Al#5": "1.190 -1.190 1.163", "Al#6": "1.306 4.279 -4.218", "Al#7": "-4.279 -1.305 -4.217", "As#8": "2.724 2.823 -0.040", "As#9": "-2.823 -2.724 -0.040", "As#10": "-2.831 0.069 2.750"}, "largest_force_left_eV/Å": 0.009}, "electrons_in_r²SCAN": {"net_spin_μB": 0, "least_gap_within_one_spin_at_the_k_point_eV": 1.67, "energies_of_other_net_spins_above_it_unrelaxed_with_64_sites_and_one_k_point_eV": {"2 μB": 1.71}}, "top_of_the_host's_phonon_bands_in_r²SCAN": "404 cm⁻¹, from the force constants of a perfect cell of 216 sites. Those lack the long-range field of the longest longitudinal optical waves, which may lie higher, or in a gap. Without that field a gap among the optical bands can also close, and a mode in it then isn't listed.", "local_modes": [{"r²SCAN_wavenumber_cm⁻¹": 683, "degeneracy": 1, "lies": "69% above the host's phonon bands", "motion": "It mainly stretches Al#2–C#1.", "shares_of_its_kinetic_energy": {"C#1": 0.8, "Al#2": 0.16}, "moves_for_a_longest_of_1": {"C#1": "0.35 -0.35 -0.87", "Al#2": "-0.14 0.14 0.23", "Al#3": "-0.05 -0.03 0.07", "Al#4": "0.03 0.05 0.07"}, "changes_of_bonds_with_those_moves": {"C#1–Al#2": 1.26, "C#1–Al#3": -0.56, "C#1–Al#4": -0.56}, "direction_of_C#1's_move": "25° from a ⟨111⟩ direction", "isotopes_in_r²SCAN": [{"change": "¹³C in place of ¹²C at C#1", "wavenumber_cm⁻¹": 661, "shift_cm⁻¹": -21.4}], "by_method_with_64_sites_and_one_k_point_cm⁻¹": {"r²SCAN": 694, "HSE06": 700, "PBEsol": 687, "RPBE": 693}, "methods'_range_as_%_of_their_mean": 1.8}, {"r²SCAN_wavenumber_cm⁻¹": 606, "degeneracy": 1, "lies": "50% above the host's phonon bands", "shares_of_its_kinetic_energy": {"C#1": 0.83, "Al#3": 0.07, "Al#4": 0.07}, "moves_for_a_longest_of_1": {"C#1": "0.71 0.71 0.00", "Al#2": "-0.04 -0.04 0.00", "Al#3": "-0.12 -0.13 0.08", "Al#4": "-0.13 -0.12 -0.09", "Al#5": "-0.04 -0.04 0.00"}, "changes_of_bonds_with_those_moves": {"C#1–Al#3": -1.02, "C#1–Al#4": 1.02}, "direction_of_C#1's_move": "0° from a ⟨110⟩ direction", "isotopes_in_r²SCAN": [{"change": "¹³C in place of ¹²C at C#1", "wavenumber_cm⁻¹": 586, "shift_cm⁻¹": -19.7}], "by_method_with_64_sites_and_one_k_point_cm⁻¹": {"r²SCAN": 608, "HSE06": 612, "PBEsol": 605, "RPBE": 610}, "methods'_range_as_%_of_their_mean": 1.1}, {"r²SCAN_wavenumber_cm⁻¹": 579, "degeneracy": 1, "lies": "44% above the host's phonon bands", "motion": "It mainly stretches Al#5–C#1.", "shares_of_its_kinetic_energy": {"C#1": 0.82, "Al#5": 0.11, "Al#2": 0.02, "Al#3": 0.02, "Al#4": 0.02}, "moves_for_a_longest_of_1": {"C#1": "-0.60 0.60 -0.52", "Al#2": "0.07 -0.07 -0.05", "Al#3": "-0.01 -0.08 0.08", "Al#4": "0.08 0.01 0.08", "Al#5": "0.15 -0.15 0.13"}, "changes_of_bonds_with_those_moves": {"C#1–Al#2": -0.34, "C#1–Al#3": -0.42, "C#1–Al#4": -0.43, "C#1–Al#5": 1.24}, "direction_of_C#1's_move": "4° from a ⟨111⟩ direction", "isotopes_in_r²SCAN": [{"change": "¹³C in place of ¹²C at C#1", "wavenumber_cm⁻¹": 561, "shift_cm⁻¹": -18.5}], "by_method_with_64_sites_and_one_k_point_cm⁻¹": {"r²SCAN": 576, "HSE06": 579, "PBEsol": 572, "RPBE": 571}, "methods'_range_as_%_of_their_mean": 1.5}, {"r²SCAN_wavenumber_cm⁻¹": 417, "degeneracy": 1, "lies": "3% above the host's phonon bands, but so near them that the longest longitudinal optical waves, which the cell lacks, may reach it", "motion": "It's mostly a motion of other atoms, with under a tenth of its kinetic energy on C#1.", "shares_of_its_kinetic_energy": {"Al#2": 0.23, "Al#5": 0.21, "Al#3": 0.2, "Al#4": 0.2}, "moves_for_a_longest_of_1": {"C#1": "-0.19 0.19 0.22", "Al#2": "-0.48 0.48 0.73", "Al#3": "0.56 0.47 -0.55", "Al#4": "-0.47 -0.56 -0.55", "Al#5": "0.64 -0.65 0.27", "Al#6": "0.15 0.03 0.01", "Al#7": "-0.03 -0.16 0.01", "As#8": "-0.06 -0.06 0.01", "As#9": "0.06 0.06 0.01", "As#10": "0.09 0.00 -0.08"}, "changes_of_bonds_with_those_moves": {"C#1–Al#2": 0.65, "C#1–Al#3": 1.03, "C#1–Al#4": 1.03, "C#1–Al#5": 1.0}}, {"r²SCAN_wavenumber_cm⁻¹": 305, "degeneracy": 1, "lies": "in the gap between the host's phonon bands, from 217 to 329 cm⁻¹", "motion": "It's mostly a motion of other atoms, with under a tenth of its kinetic energy on C#1.", "shares_of_its_kinetic_energy": {"Al#7": 0.14, "Al#4": 0.13, "Al#6": 0.13, "Al#3": 0.1, "Al#5": 0.06}, "moves_for_a_longest_of_1": {"C#1": "0.22 -0.27 0.04", "Al#2": "0.06 -0.07 -0.35", "Al#3": "-0.79 0.24 -0.24", "Al#4": "-0.44 0.84 -0.24", "Al#5": "0.45 -0.29 0.37", "Al#6": "0.72 0.24 -0.58", "Al#7": "-0.28 -0.75 -0.60", "As#8": "0.10 0.06 0.07", "As#9": "-0.03 -0.07 0.06", "As#10": "0.03 -0.06 0.09"}, "changes_of_bonds_with_those_moves": {"C#1–Al#2": -0.1, "C#1–Al#5": 0.34}}, {"r²SCAN_wavenumber_cm⁻¹": 304, "degeneracy": 1, "lies": "in the gap between the host's phonon bands, from 217 to 329 cm⁻¹", "motion": "It's mostly a motion of other atoms, with under a tenth of its kinetic energy on C#1.", "shares_of_its_kinetic_energy": {"Al#5": 0.18, "Al#6": 0.18, "Al#7": 0.11, "Al#3": 0.11, "Al#4": 0.07}, "moves_for_a_longest_of_1": {"C#1": "-0.18 -0.12 -0.02", "Al#2": "-0.17 -0.16 0.04", "Al#3": "0.38 -0.54 0.39", "Al#4": "-0.49 0.17 -0.32", "Al#5": "0.66 0.75 -0.07", "Al#6": "-0.60 -0.39 0.67", "Al#7": "-0.30 -0.49 -0.52", "As#10": "0.01 0.05 -0.04"}, "changes_of_bonds_with_those_moves": {"C#1–Al#3": -0.17, "C#1–Al#4": 0.19}}, {"r²SCAN_wavenumber_cm⁻¹": 296, "degeneracy": 1, "lies": "in the gap between the host's phonon bands, from 217 to 329 cm⁻¹", "motion": "It's mostly a motion of other atoms, with under a tenth of its kinetic energy on C#1.", "shares_of_its_kinetic_energy": {"Al#3": 0.3, "Al#4": 0.3, "Al#2": 0.06, "As#8": 0.04, "As#9": 0.04}, "moves_for_a_longest_of_1": {"C#1": "-0.05 -0.06 0.01", "Al#2": "-0.32 -0.31 0.00", "Al#3": "-0.03 0.55 0.83", "Al#4": "0.56 -0.05 -0.82", "Al#6": "0.08 0.05 -0.11", "Al#7": "-0.03 0.07 0.05", "As#8": "-0.12 -0.12 -0.11", "As#9": "-0.12 -0.12 0.11", "As#10": "0.06 0.08 -0.08"}}, {"r²SCAN_wavenumber_cm⁻¹": 290, "degeneracy": 1, "lies": "in the gap between the host's phonon bands, from 217 to 329 cm⁻¹", "motion": "It's mostly a motion of other atoms, with under a tenth of its kinetic energy on C#1.", "shares_of_its_kinetic_energy": {"Al#5": 0.27, "Al#4": 0.2, "Al#3": 0.19, "Al#2": 0.02, "As#8": 0.02, "As#9": 0.02}, "moves_for_a_longest_of_1": {"C#1": "-0.10 -0.09 -0.01", "Al#2": "-0.20 -0.21 0.00", "Al#3": "-0.76 0.18 -0.31", "Al#4": "0.18 -0.78 0.30", "Al#5": "0.70 0.71 0.00", "Al#6": "0.08 0.08 -0.10", "Al#7": "0.11 0.10 0.14", "As#8": "0.10 0.10 0.09", "As#9": "0.10 0.10 -0.09", "As#10": "0.01 0.05 -0.09"}}, {"r²SCAN_wavenumber_cm⁻¹": 265, "degeneracy": 1, "lies": "in the gap between the host's phonon bands, from 217 to 329 cm⁻¹", "motion": "It's mostly a motion of other atoms, with under a tenth of its kinetic energy on C#1.", "shares_of_its_kinetic_energy": {"Al#2": 0.24, "Al#3": 0.11, "Al#5": 0.1, "Al#4": 0.1, "C#1": 0.1, "As#10": 0.06}, "moves_for_a_longest_of_1": {"C#1": "0.65 -0.60 -0.37", "Al#2": "0.21 -0.19 -0.96", "Al#3": "0.50 -0.33 -0.30", "Al#4": "0.39 -0.45 -0.28", "Al#5": "0.41 -0.39 0.33", "Al#6": "-0.07 -0.01 0.00", "Al#7": "0.00 0.05 -0.02", "As#10": "-0.20 -0.13 0.18"}, "changes_of_bonds_with_those_moves": {"C#1–Al#5": 0.13}, "isotopes_in_r²SCAN": [{"change": "¹³C in place of ¹²C at C#1", "wavenumber_cm⁻¹": 264, "shift_cm⁻¹": -1.1}]}, {"r²SCAN_wavenumber_cm⁻¹": 260, "degeneracy": 1, "lies": "in the gap between the host's phonon bands, from 217 to 329 cm⁻¹", "motion": "It's mostly a motion of other atoms, with under a tenth of its kinetic energy on C#1.", "shares_of_its_kinetic_energy": {"Al#4": 0.21, "Al#3": 0.2, "C#1": 0.1, "Al#5": 0.09, "As#9": 0.07, "As#8": 0.07}, "moves_for_a_longest_of_1": {"C#1": "-0.68 -0.73 -0.03", "Al#2": "-0.19 -0.21 -0.04", "Al#3": "-0.52 -0.74 0.33", "Al#4": "-0.72 -0.57 -0.36", "Al#5": "-0.43 -0.46 0.00", "Al#6": "0.13 0.02 -0.10", "Al#7": "0.04 0.14 0.10", "As#8": "0.22 0.23 0.11", "As#9": "0.23 0.22 -0.11", "As#10": "0.10 0.01 -0.07"}, "changes_of_bonds_with_those_moves": {"C#1–Al#3": -0.12, "C#1–Al#4": 0.13}, "isotopes_in_r²SCAN": [{"change": "¹³C in place of ¹²C at C#1", "wavenumber_cm⁻¹": 258, "shift_cm⁻¹": -1.1}]}, {"r²SCAN_wavenumber_cm⁻¹": 258, "degeneracy": 1, "lies": "in the gap between the host's phonon bands, from 217 to 329 cm⁻¹", "motion": "It's mostly a motion of other atoms, with under a tenth of its kinetic energy on C#1.", "shares_of_its_kinetic_energy": {"Al#5": 0.24, "Al#3": 0.13, "Al#4": 0.13, "C#1": 0.09, "Al#2": 0.05}, "moves_for_a_longest_of_1": {"C#1": "0.20 -0.22 0.85", "Al#2": "-0.33 0.33 0.09", "Al#3": "-0.01 -0.38 0.65", "Al#4": "0.36 -0.01 0.64", "Al#5": "0.31 -0.31 0.90", "Al#6": "0.04 0.09 -0.04", "Al#7": "-0.10 -0.05 -0.04", "As#10": "0.10 0.01 -0.07"}, "changes_of_bonds_with_those_moves": {"C#1–Al#3": -0.1, "C#1–Al#5": 0.14}, "isotopes_in_r²SCAN": [{"change": "¹³C in place of ¹²C at C#1", "wavenumber_cm⁻¹": 257, "shift_cm⁻¹": -0.9}]}], "light_atoms_in_r²SCAN": [{"atom": "C#1", "neighbours_Å": {"Al#2": 1.962, "Al#3": 2.037, "Al#4": 2.037, "Al#5": 2.045}, "principal_axes": [{"axis": "-0.32 0.32 0.89", "force_constant_eV/Å²": 17.1, "own_wavenumber_cm⁻¹": 623, "quartiles_cm⁻¹": [680, 680, 680]}, {"axis": "0.71 0.71 0.00", "force_constant_eV/Å²": 13.9, "own_wavenumber_cm⁻¹": 561, "quartiles_cm⁻¹": [610, 610, 610]}, {"axis": "0.63 -0.63 0.45", "force_constant_eV/Å²": 12.5, "own_wavenumber_cm⁻¹": 533, "quartiles_cm⁻¹": [580, 580, 580]}]}], "bonds_by_method_with_64_sites_and_one_k_point_Å": {"mean from C#1 to Al#2, Al#3 and Al#4": {"r²SCAN": 2.01, "HSE06": 2.007, "PBEsol": 2.005, "RPBE": 2.006}}, "host_crystal": {"primitive_cell_Å": ["2.8394 -2.8394 0.0000", "-2.8394 0.0000 -2.8393", "2.8394 2.8394 0.0000"], "supercell_matrices": {"64 sites": [[-2, -4, -2], [-2, 0, 2], [-2, 0, -2]]}}, "run_times": ["r²SCAN relaxation, force constants and local modes, in VASP, in the small cell, on a 2×2×2 k-mesh (63 atoms): 8,205 s on 32 vCPUs (AMD EPYC).", "r²SCAN relaxation and displacements, in VASP, in the small cell (63 atoms): 675 s on 16 vCPUs (AMD EPYC).", "HSE06 relaxation and displacements, in VASP, in the small cell (63 atoms): 506 s on 32 vCPUs (Intel Xeon).", "PBEsol relaxation and displacements, in VASP, in the small cell (63 atoms): 181 s on 16 vCPUs (AMD EPYC).", "RPBE relaxation and displacements, in VASP, in the small cell (63 atoms): 275 s on 16 vCPUs (AMD EPYC).", "r²SCAN single point at another spin, in VASP, in the small cell (63 atoms): 152 s on 16 vCPUs (Intel Xeon)."]}